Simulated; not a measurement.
{"series": "Core-level shifts of the host's atoms around a guest on a site of O next to N on a site of O in bixbyite In₂O₃", "what_changes": "the guest and the charge, and with them at times the shape or the kind of site", "about": "These values are gathered from the members' own records, and the series may have further members that aren't given here. A pair of members is compared in the methods that have both. The methods disagree on it if two put it in opposite orders, each by more than any stated margin, and it's otherwise too close to tell if one is within that margin. Signs are counted likewise. A percentage is null where the mean size is within the margin. Agreement between methods doesn't show that they're right.", "quantities": [{"quantity": "the In 3d shift of the defect's own In, or else of the one whose bonds it changes most, or if our count of bonds finds none, of the one within 5.5 Å that has the largest initial-state shift, against its own site in the perfect crystal (or, if it's on none, the mean of the sites), in eV", "methods_and_checks": ["Each is a ΔSCF shift in VASP, with a whole core hole, on r²SCAN's structure in a cell of 160 sites, and is positive for a higher binding energy. A small v is a vacancy. This method missed its lab check: r²SCAN's shifts of hosts' atoms were a mean 56% off those measured for the same bonds at surfaces, at interfaces and in films, mostly too large at charged defects and too small at neutral ones, and its shifts of guests were 89% off. That of Si–H in silicon had the wrong sign, and no metal's line was checked."], "members": [{"member": "C_O–N_O(+3)", "note": "The In is on or near a site of its own, 1.6 Å from the nearest part of the defect, and has 3 O at 2.16 to 2.34 Å and 1 N at 2.24 Å.", "r²SCAN": 0.78, "HSE06": 0.76, "PBEsol": 0.85}, {"member": "F_O–N_O(0)", "note": "The In is on or near a site of its own, 2.1 Å from the nearest part of the defect, and has 4 O at 2.11 to 2.26 Å, 1 N at 2.12 Å and 1 F at 2.53 Å. Another In's initial-state shift in r²SCAN is the other way, +0.31 eV against this one's -0.03.", "r²SCAN": -0.15, "HSE06": -0.15, "PBEsol": -0.11}], "agreement": {"margin": 0.1, "all methods": {"on_each_member's_sign": {"agree": 2, "disagree": 0}, "on_each_pair's_order": {"agree": 1, "disagree": 0}}, "HSE06 against r²SCAN": {"on_each_member's_sign": {"agree": 2, "disagree": 0}, "on_each_pair's_order": {"agree": 1, "disagree": 0}, "mean_difference": -0.01, "mean_absolute_difference_as_percent_of_the_mean_size": 2.2, "mean_absolute_difference_in_changes_between_members_as_percent_of_their_mean_size": 2.2}, "PBEsol against r²SCAN": {"on_each_member's_sign": {"agree": 2, "disagree": 0}, "on_each_pair's_order": {"agree": 1, "disagree": 0}, "mean_difference": 0.055, "mean_absolute_difference_as_percent_of_the_mean_size": 11.8, "mean_absolute_difference_in_changes_between_members_as_percent_of_their_mean_size": 3.2}}}]}